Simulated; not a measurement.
{"formula": "Li6PaO6", "space_group": "R-3m", "property": "Bader charges", "method": {"name": "r²SCAN, with Bader's analysis of the density", "program": "our DFT code", "known_error": "In our tests on over 100 crystals, our DFT code's and VASP's mean charges of an element differed by 0.01 e in the median, and by about 0.3 e at most, in perchlorates, where our DFT code's match a calculation with all the electrons."}, "notes": ["A Bader charge is not an oxidation state: in a salt it's usually smaller, and in an alloy it also counts how the atoms share the space.", "Our own script averages the atoms' charges, and gives any maximum of the density on a bond between two like atoms of a non-metal or metalloid to those atoms.", "Electrons between the atoms, as in an electride, count as an atom's unless the density has a maximum there.", "The values leave out spin–orbit coupling.", "The remaining notes are on the crystal's structure and ground state.", "Few compounds of Pa have been made, so a missing competing phase is likelier than usual.", "Without a U, r²SCAN can turn an insulating oxide or halide with moments into a metal.", "r²SCAN can give a metal moments that are too large, or that the real one lacks, and can choose the wrong order."], "structure": {"cell": {"a": 8.459, "c": 7.367}, "sites": [["Li", "18f", 0.3561, 0, 0], ["Pa", "3a", 0, 0, 0], ["O", "18h", 0.1279, 0.8721, 0.1436]], "relaxed_in": "r²SCAN", "starting_structure": "a guess, made by putting other elements into another crystal's structure, and relaxing or resizing it with learned potentials"}, "values": {"mean_charges_e": {"Li": 0.89, "Pa": 2.91, "O": -1.37}, "mean_basin_volumes_Å3": {"Li": 3.1, "Pa": 15.9, "O": 18.8}}, "ground_state": {"method": "r²SCAN", "program": "our DFT code", "energy_above_hull_meV_per_atom": 17, "magnetic_order": "ferromagnetic"}, "notes_on_the_results": {"notes": ["The basins leave out 3% of the cell, where the density is under 0.001 electrons per bohr³.", "The remaining notes are on the crystal's structure and ground state.", "The ground state's Fermi level lies about 0.4 eV below a gap of about 3.5 eV, with 1 hole between them for every 13 atoms.", "Spin–orbit coupling takes the ground state's density of states at the Fermi level from 0.20 to 0.29 per eV per atom."]}, "run_times": {"this_property": ["Our DFT code, r²SCAN single point with Bader charges (13 atoms, 9×9×9 k-mesh, spin-polarised): 23 s on 16 vCPUs (Intel Xeon)."]}}